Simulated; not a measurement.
{"formula": "La5InSe8", "space_group": "I-4", "property": "infrared spectrum", "method": {"name": "r²SCAN+rVV10, from the harmonic vibrations at Γ and the Born charges, with the response to a field in r²SCAN", "program": "dft", "known_error": "In our tests of r²SCAN on 200 measured infrared and Raman lines of 41 crystals, half of the frequencies were within 1.6% and nine in ten within 7%, soft ones worst, but no intensity was compared with a measurement."}, "notes": ["By symmetry, the optical modes are 9A, seen in Raman spectra alone; and 10B + 10E, seen in both Raman and infrared spectra.", "Only a few kinds of bond are examined in naming a mode's motion, so it may also stretch others.", "The lines are at their harmonic, transverse frequencies. Stability away from Γ wasn't calculated. Intensities are areas, averaged over directions and for a mole of the formula as it's written. A relative one has the largest as 100, and is null where symmetry forbids the line. Brackets give the direction of the field that is absorbed. Only the main shares of the kinetic energy are given."], "caution": "The crystal's structure or ground state is in some doubt; see the notes after the results.", "structure": {"cell": {"a": 9.14, "c": 9.047}, "sites": [["La", "2a", 0, 0, 0], ["La", "8g", 0.1323, 0.248, 0.6203], ["In", "2c", 0, 0.5, 0.25], ["Se", "8g", 0.075, 0.3196, 0.9396], ["Se", "8g", 0.0769, 0.1666, 0.2998]], "relaxed_in": "r²SCAN+rVV10", "starting_structure": "a guess, made by putting other elements into another crystal's structure, and relaxing or resizing it with learned potentials"}, "values": {"infrared_active_lines": 20, "strongest_line_cm-1": 124, "its_intensity_km_per_mol": 1373, "total_intensity_km_per_mol": 4681, "highest_polar_longitudinal_frequency_cm-1": 207, "lines": [{"frequency_cm-1": 57, "symmetry": "B (∥ c)", "relative_intensity": 3, "raman_active": true, "kinetic_energy": "In 76%, La 17%"}, {"frequency_cm-1": 64, "symmetry": "E (⊥ c)", "relative_intensity": 9, "raman_active": true, "kinetic_energy": "In 60%, La 24%, Se 16%"}, {"frequency_cm-1": 68, "symmetry": "A", "relative_intensity": null, "raman_active": true, "kinetic_energy": "La 83%, Se 17%"}, {"frequency_cm-1": 73, "symmetry": "E (⊥ c)", "relative_intensity": 9, "raman_active": true, "kinetic_energy": "Se 44%, La 43%"}, {"frequency_cm-1": 78, "symmetry": "B (∥ c)", "relative_intensity": 0, "raman_active": true, "kinetic_energy": "La 69%, Se 26%"}, {"frequency_cm-1": 83, "symmetry": "A", "relative_intensity": null, "raman_active": true, "kinetic_energy": "La 74%, Se 26%"}, {"frequency_cm-1": 86, "symmetry": "B (∥ c)", "relative_intensity": 3, "raman_active": true, "kinetic_energy": "La 65%, Se 28%"}, {"frequency_cm-1": 88, "symmetry": "E (⊥ c)", "relative_intensity": 18, "raman_active": true, "kinetic_energy": "Se 62%, La 30%"}, {"frequency_cm-1": 100, "symmetry": "E (⊥ c)", "relative_intensity": 0, "raman_active": true, "kinetic_energy": "Se 58%, La 38%"}, {"frequency_cm-1": 105, "symmetry": "E (⊥ c)", "relative_intensity": 30, "raman_active": true, "kinetic_energy": "Se 62%, La 34%"}, {"frequency_cm-1": 106, "symmetry": "A", "relative_intensity": null, "raman_active": true, "kinetic_energy": "Se 54%, La 46%"}, {"frequency_cm-1": 108, "symmetry": "B (∥ c)", "relative_intensity": 4, "raman_active": true, "kinetic_energy": "La 56%, Se 43%"}, {"frequency_cm-1": 112, "symmetry": "A", "relative_intensity": null, "raman_active": true, "kinetic_energy": "Se 93%"}, {"frequency_cm-1": 119, "symmetry": "B (∥ c)", "relative_intensity": 32, "raman_active": true, "kinetic_energy": "La 53%, Se 45%"}, {"frequency_cm-1": 120, "symmetry": "A", "relative_intensity": null, "raman_active": true, "kinetic_energy": "Se 70%, La 30%"}, {"frequency_cm-1": 124, "symmetry": "E (⊥ c)", "relative_intensity": 100, "raman_active": true, "kinetic_energy": "Se 55%, La 44%", "motion": "stretches La–Se"}, {"frequency_cm-1": 134, "symmetry": "B (∥ c)", "relative_intensity": 0, "raman_active": true, "kinetic_energy": "Se 93%"}, {"frequency_cm-1": 134, "symmetry": "E (⊥ c)", "relative_intensity": 31, "raman_active": true, "kinetic_energy": "Se 56%, La 42%", "motion": "stretches La–Se"}, {"frequency_cm-1": 142, "symmetry": "A", "relative_intensity": null, "raman_active": true, "kinetic_energy": "Se 69%, La 31%", "motion": "stretches La–Se"}, {"frequency_cm-1": 143, "symmetry": "E (⊥ c)", "relative_intensity": 17, "raman_active": true, "kinetic_energy": "Se 71%, La 28%"}, {"frequency_cm-1": 144, "symmetry": "B (∥ c)", "relative_intensity": 9, "raman_active": true, "kinetic_energy": "Se 62%, La 38%", "motion": "stretches La–Se"}, {"frequency_cm-1": 148, "symmetry": "B (∥ c)", "relative_intensity": 58, "raman_active": true, "kinetic_energy": "Se 60%, La 39%", "motion": "stretches La–Se"}, {"frequency_cm-1": 150, "symmetry": "B (∥ c)", "relative_intensity": 5, "raman_active": true, "kinetic_energy": "Se 94%"}, {"frequency_cm-1": 154, "symmetry": "E (⊥ c)", "relative_intensity": 9, "raman_active": true, "kinetic_energy": "La 64%, Se 35%", "motion": "stretches La–Se"}, {"frequency_cm-1": 156, "symmetry": "A", "relative_intensity": null, "raman_active": true, "kinetic_energy": "Se 96%"}, {"frequency_cm-1": 158, "symmetry": "A", "relative_intensity": null, "raman_active": true, "kinetic_energy": "Se 76%, La 24%", "motion": "stretches La–Se"}, {"frequency_cm-1": 169, "symmetry": "E (⊥ c)", "relative_intensity": 2, "raman_active": true, "kinetic_energy": "Se 96%", "motion": "stretches La–Se"}, {"frequency_cm-1": 171, "symmetry": "A", "relative_intensity": null, "raman_active": true, "kinetic_energy": "Se 99%", "motion": "stretches La–Se"}, {"frequency_cm-1": 173, "symmetry": "B (∥ c)", "relative_intensity": 1, "raman_active": true, "kinetic_energy": "Se 99%"}]}, "ground_state": {"method": "r²SCAN+rVV10", "program": "dft", "energy_above_hull_meV_per_atom": 16, "magnetic_order": "none"}, "notes_on_the_results": {"notes": ["The Born charges, as means over directions and each element's atoms, are 4.24 for La, 2.50 for In and −2.96 for Se.", "The remaining notes are on the crystal's structure and ground state.", "At its size, the gap in r²SCAN+rVV10 is typically 20 to 40% too narrow, by our tests, and can be under half the real one."]}, "run_times": {"this_property": ["r²SCAN+rVV10 finite-difference Γ-point phonons with their ground state (14 atoms, 4×4×4 k-mesh): 5.0 min on 16 vCPUs (Intel Xeon).", "r²SCAN DFPT permittivity and Born charges with their ground state (14 atoms, 4×4×4 k-mesh, further k-points of its own for the field's response): 71 s on 16 vCPUs (Intel Xeon).", "Together these used 99 vCPU-minutes."]}}